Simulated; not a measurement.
{"material": "P2₁/c Pd₇Se₂(001) on Cmcm InVO₄(011)", "family": "metals on semiconductors and insulators", "design": {"substrate": "InVO4", "film": "Pd7Se2", "fit": 1}, "method": "One abrupt interface between two stoichiometric slabs in vacuum, at 0 K, with the film strained to the substrate. Indices are on the axes of each space group's standard setting. Each crystal was relaxed beforehand in r²SCAN+rVV10 in VASP. The learned potential PET-MAD ranked its faces and endings, and with D3 chose the arrangement, and but for magnetic metals and some other magnets set the film's thinning and inner displacements and each slab's far face, which DFT holds as they are. r²SCAN+rVV10 in our DFT code (PAW, 480 eV, dipole correction) relaxed up to 6 Å on each side of the interface, and the same atoms of each slab alone, for up to three pairs of endings. The values are those of the pair with the highest work of separation less the cost of its two cuts, which is the potential's less what the bare slabs gain in DFT. Band edges are those of the unstrained bulk crystals in HSE06, plus any spin–orbit shift from r²SCAN in VASP, lined up by the atoms' potentials in each slab's middle, and followed to the interface along any field there.", "check_against_measurements": {"summary": "The barriers were compared with published measurements on 249 pairs, whatever face was measured and with a pair's two barriers related by its measured gap, and were 0.45 eV off for electrons and 0.53 for holes (root mean square), with the largest misses on wide gaps. Their differences between two substrates under one metal beat predicting none, though for electrons only narrowly without the gaps of over 5 eV, but those between two metals on one substrate didn't: they were 0.44 eV off against 0.38, though 70% of those measured at 0.2 eV or more had the right sign. The works were compared with those of 62 pairs, mostly from liquid drops on ceramics or glass and then raised by 28% (the median by which the solid metals' calculated surface energies exceed their liquids' measured surface tensions), and were 0.76 J/m² too high on average, most of all on nitrides, SiC and diamond, and their differences were worse than predicting none (1.04 against 0.54 J/m²). The dipole is unchecked. Where two metals' barriers were calculated to differ by 0.65 eV or more, the measured difference was typically a third of that, so a ranking of metals is the calculation's, and may not hold in real contacts. The 25 electron barriers that were calculated at 0.6 eV or less, with 1.5 eV or more for holes, were 0.5 eV too low on average. About a fifth of the library was added after this comparison: most of its magnets, ordered alloys and semimetals, every crystal of over 24 atoms, and those with Pr, Nd or a noble gas. Eleven electron barriers with those metals, seven of them Cr's, were then 0.77 eV off, or 0.43 without Cr on BN, which was 2.2 eV too low. Three more were stopped unfinished.", "properties": {"electron barrier": {"bar": "missed, with an error in a change of substrate of 0.63 eV, against a bar of 0.40 and 1.31 for predicting no change", "least_change_taken_as_resolved": "0.65 eV"}, "hole barrier": {"bar": "missed, with an error in a change of substrate of 0.80 eV, against a bar of 0.40 and 1.71 for predicting no change", "least_change_taken_as_resolved": "0.8 eV"}}, "failed": {"a barrier's change between two metals on one substrate": "an error of 0.44 eV, against a bar of 0.40 and 0.38 for predicting no change", "work of separation": "an error in a change of 1.04 J/m², against a bar of 0.45 and 0.54 for predicting no change"}}, "known_limit": "Against measurements of liquid metals on crystals with a gap, this method's works of separation did worse than predicting no change. They are those of ideal, clean faces, and can be many times the measured ones, above all on diamond, SiC and nitrides.", "warnings": ["Nothing tests how far the two crystals would react in time, or whether this interface could be grown. Other faces, endings or oxygen contents can give very different values."], "caution": "Some of these results are doubtful; see the notes after them.", "substrate": {"formula": "InVO4", "space_group": "Cmcm", "lattice_lengths_A": [5.751, 8.446, 6.621], "face": "(011)", "cells_in_the_ending": 1, "outer_planes_before_relaxing": "O₄, V at 0.6 Å, In₂ at 1.2 Å, V at 1.8 Å (the cut goes through a plane of O₆, and leaves it partly filled, with O₄)", "on_the_relaxed_bare_face": "each element's outermost atom lies at a depth of 0.0 Å for O, 0.6 Å for V and 1.3 Å for In", "hse06_gap_eV": 4.65, "r2scan_rvv10_gap_without_spin_orbit_coupling_eV": 3.53, "spin_orbit_coupling_included": true, "bare_ionisation_energy_eV": 9.04, "bare_electron_affinity_eV": 4.39}, "film": {"formula": "Pd7Se2", "space_group": "P2_1/c", "lattice_lengths_A": [5.568, 5.364, 9.458], "face": "(001)", "cells_in_the_ending": 1, "outer_planes_before_relaxing": "Pd, Pd at 0.7 Å, PdSe at 1.3 Å, Pd at 2.0 Å", "on_the_relaxed_bare_face": "each element's outermost atom lies at a depth of 0.0 Å for Se and 0.3 Å for Pd", "note": "The lattice lengths are the unstrained crystal's, and the bare levels the strained film's.", "bare_work_function_eV": 4.91}, "fit": "2 cells of Pd₇Se₂(001) on 1 of InVO₄(011), with [100] along [100], in 61.7 Å² and 138 atoms; the film is strained by +3.3% and +0.0% in the plane and −2.0% along its normal", "values": {"electron_barrier_eV": 1.4, "hole_barrier_eV": 3.25, "work_of_separation_J_per_m2": 0.98, "shortest_distance_across_A": 2.14, "interface_dipole_eV": -0.88}, "standard_errors": {}, "definitions": {"electron_barrier_eV": "The substrate's conduction edge less the Fermi level.", "hole_barrier_eV": "The Fermi level less the substrate's valence edge.", "work_of_separation_J_per_m2": "The energy to part the interface into two relaxed slabs, with the film still strained.", "shortest_distance_across_A": "The shortest distance between an atom of the substrate and one of the film.", "interface_dipole_eV": "How far joining raises the film's levels against the substrate's, from where a common vacuum level puts them."}, "search": ["the learned potential PET-MAD, with D3's dispersion, relaxed 32 placings of 2 pairs of endings, and has a work of separation of 1.02 J/m² for this one", "InVO₄ ends, before relaxing and in one cell of its face, in O₄, V at 0.6 Å, In₂ at 1.2 Å, V at 1.8 Å (the cut goes through a plane of O₆, and leaves it partly filled, with O₄)", "Pd₇Se₂ ends, before relaxing and in one cell of its face, in Pd, Pd at 0.7 Å, PdSe at 1.3 Å, Pd at 2.0 Å"], "other_endings": ["in the same DFT with Pd₇Se₂ ending in Pd, PdSe at 0.6 Å, Pd at 1.3 Å, Pd at 2.1 Å, which ranks 0.24 J/m² behind: electron barrier 1.64 eV, hole barrier 3.01 eV, dipole −0.66 eV and work of separation 0.74 J/m², with a bare work function of 5.37 eV for Pd₇Se₂ and Pd–O nearest across (its joined cell's furthest atom, of Pd, moved 0.72 Å; less sure, for a rearranged bare slab and a slab that may have changed form)"], "bonding": "shortest distance across 2.14 Å (Pd–O, the film's atom first); contacts within 1.17 times their covalent radii and 0.7 Å of both atoms' shortest: Pd–O 6.5 per nm² at 2.14–2.29 Å, Pd–In 3.2 per nm² at 2.66–2.73 Å, Pd–V 1.6 per nm² at 2.93 Å", "structure": {"cell_A": [[5.751, 0.0, 0.0], [0.0, 10.732, 0.0], [0.0, 0.0, 46.08]], "symbols": "O O O O V In In V O O O O O O O O V In In V O O O O O O O O V In In V O O O O O O O O V In In V O O O O O O O O V In In V O O O O O O O O V In In V O O O O O O O O V In In V O O O O Pd Se Pd Pd Pd Pd Se Pd Pd Pd Se Pd Pd Pd Pd Se Pd Pd Pd Se Pd Pd Pd Pd Se Pd Pd Pd Se Pd Pd Pd Pd Se Pd Pd Pd Se Pd Pd Pd Pd Se Pd Pd Pd Se Pd Pd Pd Pd Se Pd Pd", "substrate_atoms": 84, "positions_from_the_learned_potential_A": [[4.36, 2.77, 7.0], [1.38, 2.78, 7.0], [0.0, 0.24, 6.91], [5.75, 5.44, 6.83], [5.75, 1.93, 7.5], [2.87, 3.68, 8.1], [0.0, 9.44, 8.16], [5.75, 5.78, 8.37], [5.75, 1.92, 9.18], [5.74, 7.51, 8.55], [1.52, 5.1, 9.08], [4.23, 5.1, 9.08], [1.41, 10.14, 9.59], [4.34, 10.14, 9.59], [2.87, 7.79, 9.63], [2.87, 2.27, 9.68], [2.88, 9.35, 10.18], [5.75, 0.58, 10.77], [2.87, 5.9, 10.6], [2.87, 2.47, 11.32], [2.88, 9.43, 11.83], [2.87, 4.08, 11.7], [4.34, 1.71, 11.95], [1.4, 1.71, 11.95], [4.27, 6.75, 12.11], [1.48, 6.75, 12.11], [0.0, 4.41, 12.26], [0.0, 9.78, 12.26], [0.0, 5.99, 12.74], [2.88, 7.93, 13.33], [0.0, 2.56, 13.33], [0.0, 9.87, 13.92], [0.0, 6.09, 14.41], [0.0, 0.72, 14.41], [1.48, 9.09, 14.52], [4.28, 9.09, 14.52], [1.4, 3.44, 14.75], [4.35, 3.44, 14.75], [2.88, 1.08, 14.86], [2.88, 6.44, 14.86], [2.88, 2.67, 15.35], [0.0, 4.61, 15.94], [2.88, 9.97, 15.94], [2.88, 6.54, 16.52], [2.88, 2.77, 17.01], [2.88, 8.13, 17.02], [4.35, 5.77, 17.13], [1.4, 5.77, 17.13], [4.28, 0.12, 17.35], [1.48, 0.12, 17.35], [0.0, 8.49, 17.46], [0.0, 3.12, 17.46], [0.0, 10.08, 17.96], [2.88, 1.28, 18.54], [0.0, 6.65, 18.54], [0.0, 3.22, 19.13], [0.01, 10.2, 19.62], [0.0, 4.8, 19.62], [1.48, 2.45, 19.74], [4.27, 2.45, 19.74], [1.41, 7.55, 19.94], [4.37, 7.54, 19.95], [2.88, 5.19, 20.14], [2.87, 10.57, 20.15], [2.89, 6.8, 20.55], [0.02, 8.74, 21.13], [2.87, 3.31, 21.14], [2.9, 10.65, 21.8], [2.88, 6.96, 22.21], [2.9, 1.51, 22.31], [4.39, 9.88, 22.38], [1.42, 9.88, 22.43], [4.25, 4.16, 22.61], [1.48, 4.16, 22.64], [0.02, 1.82, 22.64], [0.04, 7.24, 22.6], [5.73, 3.39, 23.2], [2.83, 5.45, 23.65], [0.04, 0.04, 23.81], [5.74, 7.19, 24.26], [5.7, 3.32, 24.88], [5.73, 8.77, 24.96], [1.38, 6.35, 24.86], [4.37, 6.29, 24.78], [2.54, 10.13, 37.98], [0.65, 9.13, 39.25], [1.69, 7.42, 37.88], [5.35, 5.57, 38.06], [4.62, 8.28, 37.7], [0.91, 9.36, 36.06], [3.49, 6.5, 36.5], [0.15, 6.62, 35.61], [3.93, 4.47, 35.19], [2.51, 7.57, 34.46], [0.06, 8.48, 33.95], [1.55, 5.1, 33.7], [4.69, 6.43, 33.16], [3.94, 9.11, 32.36], [1.34, 7.76, 31.83], [2.83, 5.8, 31.56], [0.38, 4.89, 31.09], [4.65, 7.28, 30.42], [2.83, 9.42, 29.85], [0.36, 8.7, 28.87], [1.85, 6.75, 29.43], [5.23, 5.49, 28.43], [3.95, 7.99, 27.7], [1.87, 10.04, 27.34], [2.95, 5.68, 27.5], [1.09, 7.32, 26.92], [4.25, 4.42, 26.0], [2.54, 4.76, 37.98], [0.65, 3.76, 39.25], [1.69, 2.06, 37.88], [5.35, 0.2, 38.06], [4.62, 2.91, 37.7], [0.91, 4.0, 36.06], [3.49, 1.14, 36.5], [0.15, 1.26, 35.61], [3.93, 9.84, 35.19], [2.51, 2.2, 34.46], [0.06, 3.11, 33.95], [1.55, 10.47, 33.7], [4.69, 1.06, 33.16], [3.94, 3.74, 32.36], [1.34, 2.4, 31.83], [2.83, 0.43, 31.56], [0.35, 10.24, 30.99], [4.48, 1.81, 30.45], [2.89, 4.1, 29.71], [0.19, 3.27, 29.19], [1.74, 1.37, 29.2], [4.84, 10.67, 28.42], [4.02, 2.41, 27.72], [1.54, 3.68, 27.16], [2.79, 1.2, 25.99], [0.36, 1.35, 26.2], [4.23, 10.06, 25.82]], "relaxed_positions_A": [[4.36, 2.77, 7.0], [1.38, 2.78, 7.0], [0.0, 0.24, 6.91], [5.75, 5.44, 6.83], [5.75, 1.93, 7.5], [2.87, 3.68, 8.1], [0.0, 9.44, 8.16], [5.75, 5.78, 8.37], [5.75, 1.92, 9.18], [5.74, 7.51, 8.55], [1.52, 5.1, 9.08], [4.23, 5.1, 9.08], [1.41, 10.14, 9.59], [4.34, 10.14, 9.59], [2.87, 7.79, 9.63], [2.87, 2.27, 9.68], [2.88, 9.35, 10.18], [5.75, 0.58, 10.77], [2.87, 5.9, 10.6], [2.87, 2.47, 11.32], [2.88, 9.43, 11.83], [2.87, 4.08, 11.7], [4.34, 1.71, 11.95], [1.4, 1.71, 11.95], [4.27, 6.75, 12.11], [1.48, 6.75, 12.11], [0.0, 4.41, 12.26], [0.0, 9.78, 12.26], [0.0, 5.99, 12.74], [2.88, 7.93, 13.33], [0.0, 2.56, 13.33], [0.0, 9.87, 13.92], [0.0, 6.09, 14.41], [0.0, 0.72, 14.41], [1.48, 9.09, 14.52], [4.28, 9.09, 14.52], [1.4, 3.44, 14.75], [4.35, 3.44, 14.75], [2.88, 1.08, 14.86], [2.88, 6.44, 14.86], [2.88, 2.67, 15.35], [0.0, 4.61, 15.94], [2.88, 9.97, 15.94], [2.88, 6.54, 16.52], [2.88, 2.77, 17.01], [2.88, 8.13, 17.02], [4.35, 5.77, 17.13], [1.4, 5.77, 17.13], [4.28, 0.12, 17.35], [1.48, 0.12, 17.35], [0.0, 8.49, 17.46], [0.0, 3.12, 17.46], [0.0, 10.08, 17.96], [2.88, 1.28, 18.54], [0.0, 6.65, 18.54], [0.0, 3.22, 19.13], [0.01, 10.19, 19.61], [0.0, 4.8, 19.62], [1.48, 2.45, 19.73], [4.27, 2.45, 19.72], [1.41, 7.55, 19.92], [4.36, 7.55, 19.93], [2.87, 5.19, 20.1], [2.87, 10.56, 20.11], [2.88, 6.79, 20.53], [0.02, 8.72, 21.15], [2.87, 3.32, 21.14], [2.9, 10.64, 21.77], [2.89, 6.95, 22.18], [2.89, 1.5, 22.26], [4.38, 9.88, 22.35], [1.42, 9.87, 22.4], [4.25, 4.16, 22.56], [1.49, 4.17, 22.6], [0.02, 1.81, 22.56], [0.02, 7.17, 22.56], [5.73, 3.38, 23.14], [2.84, 5.43, 23.66], [0.05, 0.06, 23.8], [5.74, 7.17, 24.23], [5.72, 3.29, 24.8], [5.65, 8.76, 24.85], [1.43, 6.42, 24.84], [4.41, 6.21, 24.77], [2.52, 10.08, 37.97], [0.64, 9.08, 39.24], [1.68, 7.38, 37.86], [5.34, 5.52, 38.04], [4.6, 8.23, 37.69], [0.89, 9.31, 36.04], [3.48, 6.45, 36.48], [0.13, 6.58, 35.59], [3.91, 4.43, 35.17], [2.5, 7.52, 34.44], [0.05, 8.43, 33.94], [1.53, 5.06, 33.68], [4.67, 6.38, 33.15], [3.93, 9.06, 32.34], [1.32, 7.71, 31.81], [2.82, 5.75, 31.55], [0.38, 4.83, 31.02], [4.64, 7.24, 30.41], [2.84, 9.43, 29.83], [0.37, 8.66, 28.87], [1.9, 6.74, 29.4], [5.29, 5.55, 28.37], [3.93, 8.0, 27.69], [1.86, 10.09, 27.35], [2.98, 5.64, 27.48], [1.15, 7.37, 26.91], [4.28, 4.32, 26.01], [2.52, 4.72, 37.97], [0.64, 3.72, 39.24], [1.68, 2.01, 37.86], [5.34, 0.15, 38.04], [4.6, 2.86, 37.69], [0.89, 3.95, 36.04], [3.48, 1.09, 36.48], [0.13, 1.21, 35.59], [3.91, 9.79, 35.17], [2.5, 2.15, 34.44], [0.05, 3.06, 33.94], [1.53, 10.42, 33.68], [4.67, 1.01, 33.15], [3.93, 3.69, 32.34], [1.32, 2.35, 31.81], [2.82, 0.38, 31.55], [0.34, 10.22, 30.97], [4.46, 1.77, 30.45], [3.03, 4.14, 29.65], [0.06, 3.25, 29.1], [1.68, 1.41, 29.21], [4.84, 10.64, 28.39], [3.9, 2.31, 27.69], [1.53, 3.67, 27.14], [2.73, 1.2, 25.87], [0.31, 1.32, 26.21], [4.17, 10.05, 25.76]], "largest_force_eV_per_A": 0.054}, "notes_on_the_results": {"warnings": ["InVO₄'s bare levels, and so the dipole, are those of its partly filled plane, and may be far from a real surface's. So may the line-up, where the crystals hardly bond.", "The joined cell has rearranged, moving an atom of Se in Pd₇Se₂ by 1.3 Å, and another search could end elsewhere.", "In the joined cell, through much of the slab of Pd₇Se₂, some distances between neighbours have changed by about 0.4 Å beyond any strain, so it may no longer have the structure that is named."]}, "run_times": ["structure search with the learned potential PET-MAD and D3 (138 atoms): 596 s on 16 vCPUs (AMD EPYC).", "r²SCAN+rVV10 potentials and edges of a bulk crystal in our DFT code (12 atoms): 9 s on 16 vCPUs (AMD EPYC).", "HSE06 band edges of a bulk crystal in our DFT code (12 atoms): 11 s on 16 vCPUs (Intel Xeon).", "r²SCAN+rVV10 relaxation of a slab in our DFT code, 5 runs (54 to 138 atoms): 60 to 639 s each on 16 vCPUs (AMD EPYC).", "r²SCAN+rVV10 single point of a slab in our DFT code, 5 runs (54 to 138 atoms): 118 to 489 s each on 16 vCPUs (AMD EPYC)."]}